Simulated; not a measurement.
{"property": "segregation of a dopant, solute or vacancy to a planar fault", "host": "BN", "host_structure": "zinc-blende", "fault": "coherent twin boundary on (1 1 1)", "guest": "As on a site of B, neutral", "series": ["Guests on sites of B at the coherent twin boundary on (1 1 1) in zinc-blende BN"], "definition": "A segregation energy is that of the cell with the guest at a site, less that with it at the reference, 7.6 Å from the fault's middle. A negative one means that the fault binds the guest. The twin is a rotated one, which keeps the crystal's polarity. The record is for this charge alone, which needn't be the stable one.", "method": "r²SCAN, with plane waves and PAW, in a fixed periodic cell of 384 sites, in which the faults lie 17 Å apart and the guest 8.8 Å from its images. The learned potential PET-MAD, which knows no charge, relaxed 24 starts, with the guest or its neighbours pushed off each site. r²SCAN relaxed every atom, from each ideal site, and from six pushes of the guest or a neighbour, shaken and without symmetry. The plane waves faded out smoothly about a cutoff of 510 eV, with Gaussian smearing of 0.01 eV, and energies are taken to zero width. The k-mesh was 3×3×1, shifted off Γ. The DFT code's search for lower electronic states ran on each final structure, and included magnetic ones. HSE06 and PBEsol repeated the main sites as single points on r²SCAN's structures, at 480 and 480 eV. The structures were scaled by 0.999 for PBEsol, which brings the pure host to that functional's own volume. There is no spin–orbit coupling, and no vibration or temperature. Neighbours are listed out to 1.91 Å, or to 1.22 times the nearest one's distance if that is more.", "known_errors": "No segregation energy has been checked against a measurement. Wider or longer cells moved ten guests' energies by 0.003 eV (3%) on average, and at most by 0.019. A search with about three times the starts, and harder shakes, changed one of 32 cases drawn at random by over 0.01 eV: an interstitial H, by 0.08. None of those guests had a lone pair.", "lowest_site_near_the_fault": {"height_ang": 1.31}, "sites": [{"height_ang": -0.79, "r2SCAN": {"without_the_guest": {"stacking": "hexagonal", "neighbours_ang": "3 N at 1.564, 1 N at 1.576", "bader_charge_e": 2.26}, "neighbours_ang": "2 N at 1.823, 1 N at 1.832, 1 N at 1.947", "move_off_the_site_ang": 0.37, "bader_charge_e": 1.58, "gap_on_a_mesh_that_misses_the_band_edges_eV": 1.88}}, {"height_ang": 1.31, "r2SCAN": {"without_the_guest": {"stacking": "cubic", "neighbours_ang": "4 N at 1.564", "bader_charge_e": 2.27}, "neighbours_ang": "1 N at 1.852, 2 N at 1.871, 1 N at 1.900", "move_off_the_site_ang": 0.31, "bader_charge_e": 1.57, "gap_on_a_mesh_that_misses_the_band_edges_eV": 1.86}}, {"height_ang": -2.88, "r2SCAN": {"without_the_guest": {"stacking": "cubic", "neighbours_ang": "4 N at 1.563", "bader_charge_e": 2.26}, "neighbours_ang": "2 N at 1.814, 1 N at 1.822, 1 N at 1.936", "move_off_the_site_ang": 0.36, "bader_charge_e": 1.6, "gap_on_a_mesh_that_misses_the_band_edges_eV": 1.87}}, {"height_ang": 3.39, "r2SCAN": {"without_the_guest": {"stacking": "cubic", "neighbours_ang": "4 N at 1.563", "bader_charge_e": 2.26}, "neighbours_ang": "2 N at 1.814, 1 N at 1.824, 1 N at 1.938", "move_off_the_site_ang": 0.36, "bader_charge_e": 1.6, "gap_on_a_mesh_that_misses_the_band_edges_eV": 1.93}}, {"height_ang": -7.04, "r2SCAN": {"without_the_guest": {"stacking": "cubic", "neighbours_ang": "4 N at 1.563", "bader_charge_e": 2.26}, "neighbours_ang": "2 N at 1.813, 1 N at 1.823, 1 N at 1.936", "move_off_the_site_ang": 0.36, "bader_charge_e": 1.61, "gap_on_a_mesh_that_misses_the_band_edges_eV": 1.87}}, {"height_ang": 7.56, "role": "the reference", "stands_at_eV": 0.0, "r2SCAN": {"without_the_guest": {"stacking": "cubic", "neighbours_ang": "4 N at 1.563", "bader_charge_e": 2.26}, "neighbours_ang": "2 N at 1.813, 1 N at 1.823, 1 N at 1.936", "move_off_the_site_ang": 0.36, "bader_charge_e": 1.61, "gap_on_a_mesh_that_misses_the_band_edges_eV": 1.89}}], "change_in_the_fault's_energy_for_each_percent_of_those_sites_mJ_per_m2": {"about": "It's an estimate for dilute guests spread at random, with no segregation. One part sums the energies on the 4 atomic planes of B nearest the fault, and is uncertain by about 0.6, from the reference alone. The other is from the fault's own stress, as each per cent changes the lattice by +0.345%, taken as alike along all axes.", "r2SCAN": 5.4, "its_parts": {"from_the_lattice": 4.9}}, "relaxation_volume_at_the_reference_from_the_cell's_pressure_r2SCAN_ang3": 12.2, "clean_fault_r2SCAN": {"energy_mJ_per_m2": 93.8, "volume_for_each_site_ang3": 5.89}, "perfect_crystal_r2SCAN": {"space_group": "F-43m (216)", "unstrained_cell_to_which_the_indices_refer": {"a_ang": 3.61, "b_ang": 3.61, "c_ang": 3.61, "alpha": 90.0, "beta": 90.0, "gamma": 90.0}, "bulk_modulus_at_fixed_shape_and_sites_GPa": 391, "unstrained_gap_eV": 5.0}, "structures_r2SCAN": {"about": "The atoms are those nearest the guest, in Å from it, with z along the fault's normal.", "cell_ang": [[7.657, -4.421, 0.0], [0.0, 8.842, 0.0], [0.0, 0.0, 33.382]], "at_a_height_of_-0.79_ang": ["As 0.000 0.000 0.000", "N -1.157 1.143 -0.823", "N 0.411 -1.574 -0.823", "N 0.393 0.227 1.775", "N 1.589 0.918 -0.651", "B -0.967 -2.056 -0.130", "B -2.264 0.190 -0.130", "B -0.967 0.947 2.079", "B 0.337 -1.310 2.079", "B 1.631 -2.116 -0.158", "B -1.017 2.471 -0.158", "N -0.946 -2.036 1.476", "N -2.236 0.199 1.476", "B -1.023 0.969 -2.296", "B 0.328 -1.371 -2.296", "N -2.263 -1.306 -0.670", "B 1.646 0.950 2.089", "B 1.576 2.385 -0.108", "B 2.854 0.172 -0.108", "B 1.561 0.901 -2.231"], "at_the_reference": ["As 0.000 0.000 0.000", "N 0.384 -1.571 -0.819", "N -1.168 1.118 -0.819", "N 0.405 0.234 1.762", "N 1.578 0.911 -0.657", "B -0.993 -2.076 -0.138", "B -2.294 0.178 -0.138", "B -0.981 -0.566 2.011", "B 1.615 -2.119 -0.162", "B -1.028 2.458 -0.162", "B 1.633 -0.560 2.060", "B 0.331 1.694 2.060", "B 0.308 -1.376 -2.300", "B -1.037 0.955 -2.300", "N -0.970 -2.055 1.458", "N -2.265 0.188 1.458", "N -2.276 -1.314 -0.672", "B 1.558 2.384 -0.116", "B 2.844 0.157 -0.116", "B 1.547 0.893 -2.237"]}, "run_times": ["r²SCAN relaxation of the perfect crystal, in the DFT code (2 atoms): 6 s on 8 vCPUs (AMD EPYC).", "r²SCAN relaxation of a fault, with single points of it and of the perfect crystal, in the DFT code (32 atoms): 139 s on 16 vCPUs (Intel Xeon).", "a search of a guest's sites and forms on the learned potential PET-MAD (384 atoms): 495 s on 16 vCPUs (AMD EPYC).", "r²SCAN runs of the wide cell without a guest, in the DFT code, 2 runs (384 atoms): 58 to 224 s each on 16 vCPUs (AMD EPYC, Intel Xeon).", "r²SCAN relaxation and single point of a guest at one site, in the DFT code, 42 runs (384 atoms): 620 to 2,226 s each on 16 vCPUs (AMD EPYC, Intel Xeon).", "HSE06 single points on r²SCAN's structures, in the DFT code (384 atoms): 125 s on one H100.", "PBEsol search for the perfect crystal's volume, in the DFT code (2 atoms): 4 s on 8 vCPUs (AMD EPYC).", "PBEsol single points on r²SCAN's structures, in the DFT code, 3 runs (384 atoms): 295 to 635 s each on 16 vCPUs (AMD EPYC, Intel Xeon)."]}